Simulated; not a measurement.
{"property": "nucleation of a metal on a surface: a small cluster, flat against heaped", "metal": "Nb", "atoms": 5, "substrate": "monolayer 1T-PtSe₂", "series": ["Nb clusters on monolayer 1T-PtSe₂, by the number of atoms", "Clusters of 5 atoms on monolayer 1T-PtSe₂, by the metal", "Clusters of 5 Nb atoms, by the substrate"], "slab": "It's one free-standing layer. Its cell has 48 atoms.", "method": "Plane-wave PAW DFT, with a dipole correction, a 2×2 k-mesh and 0.03 eV of Gaussian smearing, from which the energies are extrapolated to none. r²SCAN+rVV10 (cutoff 570 eV) chose the structures. PBEsol (420 eV) and rev-vdW-DF2 (420 eV) relaxed those again wherever they give a value, with no wider search. Each of these has its own lattice constant. In the DFT code each final energy had a search for lower electronic states with collinear spins, which doesn't try every magnetic order. There is no spin–orbit, zero-point or thermal term, and no vibrations were calculated. The free atom is in each method's lowest state, which needn't be the real atom's.", "search": "The learned potentials PET-MAD-S v1.6.0 and PET-OMat-S v1.0.0 (with D3) and a third one relaxed 470 random, grown and altered starts, and any that split or came within 4.3 Å of its periodic image was dropped. r²SCAN+rVV10 at 450 eV on a 1×1 k-mesh shifted off Γ began to relax 20 of their low structures, and went on with 11, of which 3 had the full settings. A potential also chose some of the relaxations' steps, but every structure here ends on DFT's own forces (at most 0.06 eV/Å, or 0.08 in the other relaxed methods).", "definitions": "A cluster is heaped if an atom sits on top of others, or stands over 1.2 Å above one and clearly further from the slab, so an upright one counts. Any other is called flat, and can be tilted, puckered or even three-dimensional. Either may be a saddle. One under which a bond of the slab has parted counts apart, as reacted. Reactions, alloying and defects weren't searched for. But for their difference, the energies are of the lower of flat and heaped, and a positive binding is a gain.", "known_errors": "This method missed our own marks against measurements. In r²SCAN+rVV10, dimers' binding on metals had a median error of 47% (0.09 eV; always guessing the measured median gives 34%), too strong in 6 of 14, with the right sign in 10 of 11 changes over 0.1 eV. Lone atoms' binding, nearly all on metals, had a median error of 26% (0.53 eV; always guessing the measured median gives 15%), too strong in 21 of 26, with the right sign in 48 of 62 changes over 0.1 eV. Whether the flat cluster of six is the lower gave the observed wetting in 50 of 59 pairs, and wrongly said 'wets' in 9 and 'does not wet' in 0, while guessing that metals alone are wetted gets 50. No nitride, silica or passivated face was among these. A search of twice the effort from another seed, on 25 random pairs of this sort, ended over 0.1 eV lower for 8 of 129 structures and as much higher for 1 (by at most 1.2 eV, or 11% of that one's binding against free atoms). It found 6 forms that the first hadn't, and missed 3. With a denser mesh (and a metal one layer thicker) or a wider sheet, the binding per atom of 12 clusters of four against free atoms moved by at most 0.09 eV (2%). Heaped less flat moved by at most 0.11 eV (10% of its mean size), but for one case whose new search missed the lowest heap, by 2.0 eV.", "doubts": ["Some of these results are doubtful; see the notes after them."], "note": "Its flat form's atoms differ in height by 1.4 Å, so that form isn't a level layer.", "changes_of_form": ["Of the heaped structures that r²SCAN+rVV10 followed, 1 became flat and 5 reacted with the surface. So the one that is given may be barely stable, or a saddle."], "structures_in_r²SCAN+rVV10": {"surface_cell_ang": [[14.74, 0.0], [7.37, 12.76]], "flat": {"shape": "three-dimensional", "raised_atoms": 0, "distances_between_neighbours_ang": [2.35, 2.4, 2.54, 2.66, 2.72, 2.95, 3.1], "each_atom's_nearest_in_the_slab_ang": ["Se 2.47", "Se 2.68, Se 2.97", "Se 2.59", "Se 2.46, Se 2.67", "Se 2.43, Se 2.59, Se 2.72, Pt 2.78"], "heights_over_the_clean_slab's_highest_atom_but_H_ang": [2.1, 2.07, 2.75, 1.42, 1.3], "largest_move_of_a_slab_atom_but_H_ang": 0.59, "bader_charge_e": 2.73, "atoms'_Hirshfeld_moments_muB": [-0.1, 0.7, -0.1, -0.2, 0.4], "moment_of_the_cell_muB": 0.9, "highest_filled_and_lowest_empty_level_on_the_mesh_from_the_vacuum_eV": [-3.8, -3.75], "binding_within_the_cluster_lifted_off_and_frozen_eV": 13.47, "binding_of_that_frozen_cluster_to_the_slab_eV": 8.57, "distance_to_its_periodic_image_ang": 10.3, "atoms_from_its_middle_ang": ["Nb -0.81 -0.92 0.18", "Nb 1.81 0.43 0.14", "Nb -0.45 1.37 0.82", "Nb 2.08 -1.82 -0.51", "Nb -2.63 0.94 -0.63"], "nearest_slab_atoms_ang": ["Se -0.86 2.34 -1.54", "Se 0.33 -0.97 -2.02", "Se -3.04 -1.24 -1.97", "Se 4.30 -1.17 -1.84", "Se 2.51 2.01 -1.90", "Se -4.84 1.94 -1.88", "Pt -3.11 0.87 -3.37", "Se 2.51 -4.29 -1.90", "Pt 2.59 -2.25 -3.33"]}, "heaped": {"shape": "three-dimensional", "raised_atoms": 1, "distances_between_neighbours_ang": [2.44, 2.46, 2.58, 2.59, 2.71, 2.83, 2.86, 3.34], "each_atom's_nearest_in_the_slab_ang": ["Se 2.43, Se 2.63, Pt 2.78", "Se 2.50, Se 2.60, Pt 2.70, Se 2.86", "Se 3.23", "Se 2.59, Se 2.77", "Se 2.51"], "heights_over_the_clean_slab's_highest_atom_but_H_ang": [1.39, 1.27, 3.53, 2.14, 2.56], "largest_move_of_a_slab_atom_but_H_ang": 0.9, "bader_charge_e": 2.62, "atoms'_Hirshfeld_moments_muB": [0.0, 0.0, 0.0, 0.0, 0.0], "moment_of_the_cell_muB": 0.0, "work_function_eV": 3.51, "binding_within_the_cluster_lifted_off_and_frozen_eV": 14.37, "binding_of_that_frozen_cluster_to_the_slab_eV": 8.1, "distance_to_its_periodic_image_ang": 11.1, "atoms_from_its_middle_ang": ["Nb 0.27 2.03 -0.79", "Nb 1.72 -0.10 -0.91", "Nb 0.26 0.18 1.35", "Nb -0.29 -1.94 -0.04", "Nb -1.96 -0.17 0.38"], "nearest_slab_atoms_ang": ["Se -0.63 -0.02 -1.75", "Se 3.92 0.35 -2.23", "Se 1.97 3.51 -2.14", "Pt 2.02 -0.70 -3.52", "Se -1.86 -2.89 -2.12", "Pt 0.11 2.55 -3.51", "Se -1.72 3.53 -2.08", "Se 1.93 -2.73 -2.01", "Se -3.72 0.29 -2.17"]}, "reacted": {"shape": "planar", "distances_between_neighbours_ang": [2.8, 3.01, 3.1, 3.26], "each_atom's_nearest_in_the_slab_ang": ["Se 2.41, Pt 2.47, Se 2.59, Se 2.61, Pt 2.72", "Pt 2.54, Se 2.54, Se 2.64, Se 2.65, Se 2.88, Pt 2.88", "Se 2.46, Se 2.56, Se 2.57, Pt 2.69, Se 2.71, Pt 2.76", "Se 2.59, Se 2.61, Se 2.68, Se 2.69, Pt 2.71, Se 2.82", "Se 2.49, Se 2.50, Se 2.56, Se 2.70"], "heights_over_the_clean_slab's_highest_atom_but_H_ang": [0.1, -0.75, -0.19, -0.03, 0.12], "slab_bonds_parted": {"Pt–Se": 19}, "largest_move_of_a_slab_atom_but_H_ang": 2.57, "bader_charge_e": 7.75, "atoms'_Hirshfeld_moments_muB": [0.0, 0.1, 0.1, 0.0, 0.0], "moment_of_the_cell_muB": 1.0, "highest_filled_and_lowest_empty_level_on_the_mesh_from_the_vacuum_eV": [-4.96, -4.9], "distance_to_its_periodic_image_ang": 4.4, "atoms_from_its_middle_ang": ["Nb 2.17 -4.59 0.25", "Nb -0.07 -2.62 -0.60", "Nb 1.28 0.01 -0.04", "Nb -0.75 2.56 0.12", "Nb -2.63 4.63 0.27"], "nearest_slab_atoms_ang": ["Se 0.10 -4.31 1.43", "Se 1.46 1.92 1.51", "Pt 1.86 -4.14 -2.16", "Se -0.48 4.85 1.50", "Se -1.62 3.96 -1.91", "Pt -1.98 -3.98 -1.57", "Se -0.63 -1.04 1.31", "Se -2.83 2.48 1.64", "Se 0.31 1.19 -2.11", "Se 2.76 -2.11 0.75", "Se 4.65 -5.42 0.14", "Se 1.64 -1.73 -2.39", "Pt 3.59 -0.72 -1.18", "Se -5.09 5.51 0.98", "Pt -3.25 1.93 -0.71", "Pt 2.96 -6.63 -1.36", "Pt -1.38 -0.06 -0.80", "Pt 1.95 2.67 -0.87", "Se -1.81 -1.74 -2.71", "Pt 0.27 5.22 -0.85"]}}, "lone_adatom": {"binding_against_the_free_atom_eV": {"r²SCAN+rVV10": 5.96, "PBEsol": 6.67, "rev-vdW-DF2": 6.54}, "in_r²SCAN+rVV10": {"each_atom's_nearest_in_the_slab_ang": ["Pt 2.45, Se 2.48, Se 2.52, Se 2.60, Se 2.62"], "heights_over_the_clean_slab's_highest_atom_but_H_ang": [-0.94], "slab_bonds_parted": {"Pt–Se": 3}, "largest_move_of_a_slab_atom_but_H_ang": 1.97, "bader_charge_e": 1.67, "atoms'_Hirshfeld_moments_muB": [0.7], "moment_of_the_cell_muB": 1.0, "highest_filled_and_lowest_empty_level_on_the_mesh_from_the_vacuum_eV": [-5.0, -4.76]}}, "free_atom's_unpaired_electrons": {"r²SCAN+rVV10": 5.0, "PBEsol": 5.0, "rev-vdW-DF2": 5.0, "HSE06+D3(BJ)": 5.0}, "bulk_metal_cohesive_energy_eV": {"r²SCAN+rVV10": 6.76, "PBEsol": 7.7, "rev-vdW-DF2": 7.34}, "clean_slab_in_r²SCAN+rVV10": {"band_edges_from_the_vacuum_on_a_3x3_mesh_through_Gamma_eV": [-5.95, -4.36]}, "other_runs": "Those of the lone adatom, the clean slab and the other references are in this pair's record of two atoms, and each smaller cluster's in its own.", "notes_on_the_results": {"doubts": ["The lone adatom lies 0.9 Å below the slab's highest atom but H, and so in the surface or a hollow of it.", "The lone adatom has reacted with the surface and this cluster hasn't, so its bindings against lone adatoms include the cost of undoing that, and don't say how atoms bind when they meet on the intact surface.", "With 2 Nb, a flat structure that was about 0.6 eV lower on the rough settings didn't keep that form as it was relaxed further. So the flat one that is left lies high, and the energies that would rest on it are left out.", "With 4 Nb, a heaped structure that was about 0.9 eV lower on the rough settings didn't keep that form as it was relaxed further. So the heaped one that is left lies high, and the energies that would rest on it are left out.", "With 5 Nb, a heaped structure that was about 0.8 eV lower on the rough settings didn't keep that form as it was relaxed further. So the heaped one that is left lies high, and the energies that would rest on it are left out.", "With 5 Nb a learned potential gave a lower structure that came too near its periodic image, such as an endless chain, so a larger cell may hold a lower and longer shape.", "No structure on an intact surface was found with 1 Nb, so the energies use the reacted one, and include its reaction.", "With 2, 3, 4 and 5 Nb a reacted structure lies lower in r²SCAN+rVV10, so the intact ones that the energies use are only metastable.", "The program questioned the state or energy of the free atom in PBEsol (fractionally_occupied_shell) and the free atom in rev-vdW-DF2 (fractionally_occupied_shell)."]}, "run_times": ["relaxations with a learned potential, and not DFT, 5 runs (53 atoms): 1 to 24 s each on one shared H100.", "search for a cluster's structures on the learned potential PET-MAD-S v1.6.0 (53 atoms): 230 s on 8 vCPUs (Intel Xeon).", "search for a cluster's structures on the learned potential PET-OMat-S v1.0.0 (53 atoms): 359 s on 8 vCPUs (AMD EPYC).", "r²SCAN+rVV10 points of a first look at a cluster, in the DFT code, 10 runs (53 atoms): 14 to 35 s each on one H100.", "r²SCAN+rVV10 points of a first look at a cluster (first steps chosen on PET-OMat-S v1.0.0, corrected to them), in the DFT code, 5 runs (53 atoms): 22 to 31 s each on one H100.", "r²SCAN+rVV10 points of a first look at a cluster (first steps chosen on PET-MAD-S v1.6.0, corrected to them), in the DFT code, 5 runs (53 atoms): 27 to 35 s each on one H100.", "r²SCAN+rVV10 points that relax a cluster, in the DFT code, 4 runs (53 atoms): 26 to 60 s each on one H100.", "r²SCAN+rVV10 points that relax a cluster (first steps chosen on PET-MAD-S v1.6.0, corrected to them), in the DFT code, 3 runs (53 atoms): 35 to 81 s each on one H100.", "r²SCAN+rVV10 points that relax a cluster (first steps chosen on PET-OMat-S v1.0.0, corrected to them), in the DFT code, 4 runs (53 atoms): 20 to 77 s each on one H100.", "r²SCAN+rVV10 points that relax a cluster, with the search for lower states, in the DFT code, 2 runs (53 atoms): 68 to 87 s each on one H100.", "r²SCAN+rVV10 points that relax a cluster, with the search for lower states (first steps chosen on PET-OMat-S v1.0.0, corrected to them), in the DFT code (53 atoms): 49 s on one H100.", "PBEsol points that relax a cluster, with the search for lower states, in the DFT code, 2 runs (53 atoms): 27 to 42 s each on one H100.", "rev-vdW-DF2 points that relax a cluster, with the search for lower states, in the DFT code, 2 runs (53 atoms): 24 to 46 s each on one H100.", "r²SCAN+rVV10 single points of a cluster lifted off its slab, with the search for lower states, in the DFT code, 2 runs (5 atoms): 21 to 37 s each on one H100."]}